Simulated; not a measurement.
{"formula": "Th2ScAl3", "space_group": "P6_3/mmc", "property": "orbital make-up of the electronic states", "method": {"name": "r²SCAN, with Löwdin's projections of the states", "program": "our DFT code", "known_error": "In our tests on 61 crystals, our DFT code and VASP agreed within 0.05 eV on a centre and 1 point on a share nine times in ten, but another choice of orbitals often changes a share by 10 to 60% of itself, and typically moves a centre by 0.1 eV, or by 0.3 for an early metal's d and 0.7 for a metal's p."}, "notes": ["Our DFT code projects the states on free atoms' orbitals, made orthogonal by Löwdin's method, and our own script averages over energy, so counts and shares are approximate.", "A shell's centre is the mean energy of the middle 80% of its filled states, over all its element's atoms, and its marks are the means around their 10% and 90% points. Its count includes its share of the bonds, so a formally empty shell has one too.", "Energies are from the Fermi level, and states are counted down to −12 eV, or −17 for Th 6d, Sc 3d and Al 3p. A shell may have gaps between its marks, so its centre is a mean and needn't be a level. Weight in a distant band can pull a mark far out, and the centre too.", "Densities of states are of both spins, and are converged to about 5%, except beside narrow peaks and in dips. Those at the Fermi level are averaged over about 0.1 eV, so beside a steep edge they take in its tail.", "The rest of the states lies in shells that aren't named, such as most elements' outer s, or in no orbital, as between the atoms. Most metals' empty p shells aren't projected on, so their neighbours' counts and shares take in part of that weight.", "The d shells of Th and Sc are wide enough to take in part of the neighbours' states, so their weight in the filled states and at the Fermi level can be too high.", "The f shell of Th is empty in the free atom, so its count is mixed in from other states, and its weight in the filled states and at the Fermi level depends much on the projection.", "These states are calculated without spin–orbit coupling, which would split Th 5f and Th 6d."], "values": {"filled_shells": {"Th 6d": {"electrons_per_atom": 3.0, "centre_eV": -1.83, "lower_mark_eV": -4.9, "upper_mark_eV": -0.3}, "Th 5f": {"electrons_per_atom": 0.4, "centre_eV": -1.06, "lower_mark_eV": -3.1, "upper_mark_eV": -0.2}, "Sc 3d": {"electrons_per_atom": 1.8, "centre_eV": -1.33, "lower_mark_eV": -4.0, "upper_mark_eV": -0.2}, "Al 3p": {"electrons_per_atom": 2.1, "centre_eV": -2.44, "lower_mark_eV": -5.8, "upper_mark_eV": -0.6}}, "states_at_the_fermi_level_per_eV_per_atom": 0.44, "mean_states_per_eV_per_atom_in_ranges_from_the_fermi_level": {"−1.5 to 0 eV": 0.8, "−0.3 to 0 eV": 0.71, "0 to 0.3 eV": 0.6, "0 to 1.5 eV": 1.03}, "shares_at_the_fermi_level_percent": {"Th 6d": 40, "Sc 3d": 20, "Al 3p": 15, "Th 5f": 14, "the rest": 10}, "states_at_the_fermi_level_per_eV_per_atom_of_its_element": {"Th 6d": 0.53, "Th 5f": 0.19, "Sc 3d": 0.53, "Al 3p": 0.13}}, "structure": {"cell": {"a": 5.846, "c": 9.362}, "sites": [["Th", "4f", "1/3", "2/3", 0.0547], ["Sc", "2a", 0, 0, 0], ["Al", "6h", 0.8269, 0.6538, 0.25]], "relaxed_in": "r²SCAN", "starting_structure": "a guess, made by putting other elements into another crystal's structure, and relaxing or resizing it with learned potentials"}, "ground_state": {"method": "r²SCAN", "program": "our DFT code", "energy_above_hull_meV_per_atom": 0, "magnetic_order": "none"}, "notes_on_the_results": {"notes": ["Within 1.5 eV of the Fermi level the density of states, per eV and atom and averaged over about 0.1 eV, is highest (1.53) at the upper end of that range. Within 1.5 eV of the Fermi level it is lowest (0.44) at the Fermi level."]}, "run_times": {"this_property": ["Our DFT code, r²SCAN single point with density of states (12 atoms, 196 k-points, 1,183-point k-mesh for the density of states): 23 s on 16 vCPUs (Intel Xeon)."]}}